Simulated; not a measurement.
{"material": "Cmce BaB₂Se₆(001) on Fm-3m Cs₂TeCl₆(100)", "family": "junctions of semiconductors and insulators", "design": {"substrate": "Cs2TeCl6", "film": "BaB2Se6", "fit": 1}, "method": "One abrupt interface between two stoichiometric slabs in vacuum, at 0 K, with the film strained to the substrate. Indices are on the axes of each space group's standard setting. Each crystal was relaxed beforehand in r²SCAN+rVV10 in VASP. The learned potential PET-MAD ranked its faces and endings, and with D3 chose the arrangement, and but for magnetic metals and some other magnets set the film's thinning and inner displacements and each slab's far face, which DFT holds as they are. r²SCAN+rVV10 in our DFT code (PAW, 480 eV, dipole correction) relaxed up to 6 Å on each side of the interface, and the same atoms of each slab alone, for up to three pairs of endings. The values are those of the pair with the highest work of separation less the cost of its two cuts, which is the potential's less what the bare slabs gain in DFT. Band edges are those of the unstrained bulk crystals in HSE06, plus any spin–orbit shift from r²SCAN in VASP, lined up by the atoms' potentials in each slab's middle, and followed to the interface along any field there.", "check_against_measurements": {"summary": "The valence offsets were compared with published measurements on 103 pairs, whatever face was measured, and the conduction offsets on 40, many of them derived from measured gaps. They were 0.91 and 0.93 eV off (root mean square). Half of the valence offsets were within 0.38 eV, but 19 missed by over 1 eV, and the worst by 3.9 eV. Sorted afterwards, those with a face that is said to be made neutral by a partly filled plane, or with a warning of a field, did no better than predicting no change, and those with a gap of over 6 eV were about 1.2 eV off. The work and the dipole are unchecked. About a fifth of the library was added after this comparison: most of its magnets, ordered alloys and semimetals, every crystal of over 24 atoms, and those with Pr, Nd or a noble gas.", "properties": {"valence offset": {"bar": "missed, with a mean error in a change of 0.92 eV, against a bar of 0.35 and 1.76 for predicting no change", "least_change_taken_as_resolved": "0.95 eV"}, "conduction offset": {"bar": "missed, with a mean error in a change of 0.70 eV, against a bar of 0.35 and 1.42 for predicting no change", "least_change_taken_as_resolved": "0.95 eV"}}}, "known_limit": "Our DFT code often warns that a k-mesh, which is shifted off Γ, lacks the crystal's symmetry. For 107 bulk crystals with that warning, the HSE06 gaps were within 0.1 eV of VASP's. Its effect on the slabs is untested.", "warnings": ["Nothing tests how far the two crystals would react in time, or whether this interface could be grown. Other faces, endings or oxygen contents can give very different values."], "caution": "Some of these results are doubtful; see the notes after them.", "substrate": {"formula": "Cs2TeCl6", "space_group": "Fm-3m", "lattice_lengths_A": [10.383, 10.383, 10.383], "face": "(100)", "cells_in_the_ending": 1, "outer_planes_before_relaxing": "CsCl, TeCl₄ at 2.6 Å (the cut goes through a plane of Cs₂Cl₂, and leaves it partly filled, with CsCl)", "on_the_relaxed_bare_face": "each element's outermost atom lies at a depth of 0.0 Å for Cl, 0.4 Å for Cs and 2.6 Å for Te", "hse06_gap_eV": 3.19, "r2scan_rvv10_gap_without_spin_orbit_coupling_eV": 2.78, "spin_orbit_coupling_included": true, "bare_ionisation_energy_eV": 5.63, "bare_electron_affinity_eV": 2.44}, "film": {"formula": "BaB2Se6", "space_group": "Cmce", "lattice_lengths_A": [11.283, 7.697, 10.299], "face": "(001)", "cells_in_the_ending": 1, "outer_planes_before_relaxing": "Se, Se₂ at 0.5 Å, BaB₂ at 1.4 Å, Se₂ at 2.4 Å", "on_the_relaxed_bare_face": "each element's outermost atom lies at a depth of 0.0 Å for Se, 1.4 Å for B and 1.8 Å for Ba", "note": "The lattice lengths are the unstrained crystal's, and the bare levels the strained film's.", "hse06_gap_eV": 2.59, "r2scan_rvv10_gap_without_spin_orbit_coupling_eV": 1.95, "spin_orbit_coupling_included": true, "bare_ionisation_energy_eV": 6.04, "bare_electron_affinity_eV": 3.45}, "fit": "4 cells of BaB₂Se₆(001) on 3 of Cs₂TeCl₆(100), with [010] along [011], in 161.7 Å² and 252 atoms; the film is strained by −2.4% and −4.6% in the plane and +1.7% along its normal", "values": {"valence_offset_eV": 0.29, "conduction_offset_eV": -0.31, "work_of_separation_J_per_m2": 0.15, "shortest_distance_across_A": 3.17, "interface_dipole_eV": 0.7, "alignment": "straddling (type I), with the lower conduction edge in BaB₂Se₆ and the higher valence edge in BaB₂Se₆"}, "standard_errors": {}, "definitions": {"valence_offset_eV": "The film's valence edge less the substrate's.", "conduction_offset_eV": "The film's conduction edge less the substrate's.", "work_of_separation_J_per_m2": "The energy to part the interface into two relaxed slabs, with the film still strained.", "shortest_distance_across_A": "The shortest distance between an atom of the substrate and one of the film.", "interface_dipole_eV": "How far joining raises the film's levels against the substrate's, from where a common vacuum level puts them."}, "search": ["the learned potential PET-MAD, with D3's dispersion, relaxed 32 placings, and has a work of separation of 0.14 J/m² for this one", "Cs₂TeCl₆ ends, before relaxing and in one cell of its face, in CsCl, TeCl₄ at 2.6 Å (the cut goes through a plane of Cs₂Cl₂, and leaves it partly filled, with CsCl)", "BaB₂Se₆ ends, before relaxing and in one cell of its face, in Se, Se₂ at 0.5 Å, BaB₂ at 1.4 Å, Se₂ at 2.4 Å"], "other_endings": [], "bonding": "shortest distance across 3.17 Å (Ba–Cl, the film's atom first); contacts within 1.17 times their covalent radii and 0.7 Å of both atoms' shortest: Ba–Cl 0.6 per nm² at 3.17 Å, Se–Cs 4.3 per nm² at 3.66–4.21 Å, Ba–Cs 0.6 per nm² at 4.77 Å", "structure": {"cell_A": [[7.342, 0.0, 0.0], [0.0, 22.025, 0.0], [0.0, 0.0, 56.0]], "symbols": "Cs Cl Te Cl Cl Cl Cl Cl Cs Cs Cl Te Cl Cl Cl Cl Cl Cs Cs Cl Te Cl Cl Cl Cl Cl Cs Cs Cl Te Cl Cl Cl Cl Cl Cs Cs Cl Te Cl Cl Cl Cl Cl Cs Cs Cl Te Cl Cl Cl Cl Cl Cs Cs Cl Te Cl Cl Cl Cl Cl Cs Cs Cl Te Cl Cl Cl Cl Cl Cs Cs Cl Te Cl Cl Cl Cl Cl Cs Cs Cl Te Cl Cl Cl Cl Cl Cs Cs Cl Te Cl Cl Cl Cl Cl Cs Cs Cl Te Cl Cl Cl Cl Cl Cs Se Se Se Ba B B Se Se Se Se Se Se Ba B B Se Se Se Se Se Se Ba B B Se Se Se Se Se Se Ba B B Se Se Se Se Se Se Ba B B Se Se Se Se Se Se Ba B B Se Se Se Se Se Se Ba B B Se Se Se Se Se Se Ba B B Se Se Se Se Se Se Ba B B Se Se Se Se Se Se Ba B B Se Se Se Se Se Se Ba B B Se Se Se Se Se Se Ba B B Se Se Se Se Se Se Ba B B Se Se Se Se Se Se Ba B B Se Se Se Se Se Se Ba B B Se Se Se Se Se Se Ba B B Se Se Se", "substrate_atoms": 108, "positions_from_the_learned_potential_A": [[3.67, 0.0, 7.3], [3.66, 3.67, 6.96], [3.67, 3.67, 9.55], [1.88, 5.48, 9.61], [5.47, 1.85, 9.6], [1.87, 1.85, 9.61], [5.47, 5.49, 9.6], [3.68, 3.67, 12.09], [0.0, 3.67, 12.16], [3.67, 22.02, 12.23], [7.34, 22.02, 12.24], [0.0, 0.0, 14.8], [5.54, 1.8, 14.8], [1.8, 5.54, 14.8], [5.54, 5.54, 14.8], [1.8, 1.8, 14.8], [0.0, 0.0, 17.36], [3.67, 0.0, 17.4], [0.0, 3.67, 17.4], [3.67, 3.67, 17.45], [3.67, 3.67, 20.0], [1.87, 5.47, 20.0], [5.47, 1.87, 20.0], [1.87, 1.87, 20.0], [5.47, 5.47, 20.0], [3.67, 3.65, 22.56], [0.0, 3.74, 22.56], [3.7, 22.02, 22.62], [0.02, 0.01, 22.88], [0.04, 0.0, 25.33], [5.58, 1.78, 25.21], [1.8, 5.55, 25.17], [5.53, 5.54, 25.17], [1.82, 1.79, 25.19], [0.12, 22.01, 28.16], [0.02, 3.7, 27.43], [3.67, 7.34, 7.3], [3.66, 11.01, 6.96], [3.67, 11.01, 9.55], [1.88, 12.83, 9.61], [5.47, 9.19, 9.6], [1.87, 9.2, 9.61], [5.47, 12.83, 9.6], [3.68, 11.01, 12.09], [0.0, 11.01, 12.16], [3.67, 7.34, 12.23], [7.34, 7.34, 12.24], [0.0, 7.34, 14.8], [5.54, 9.14, 14.8], [1.8, 12.88, 14.8], [5.54, 12.88, 14.8], [1.8, 9.14, 14.8], [0.0, 7.34, 17.36], [3.67, 7.34, 17.4], [0.0, 11.01, 17.4], [3.67, 11.01, 17.45], [3.67, 11.01, 20.0], [1.87, 12.82, 20.0], [5.47, 9.21, 20.0], [1.87, 9.21, 20.0], [5.47, 12.82, 20.0], [3.67, 11.01, 22.55], [7.34, 11.01, 22.55], [3.66, 7.36, 22.65], [7.32, 7.37, 22.65], [7.32, 7.38, 25.2], [5.53, 9.18, 25.17], [1.78, 12.84, 25.16], [5.54, 12.85, 25.14], [1.77, 9.18, 25.16], [7.3, 7.43, 27.77], [7.34, 11.02, 27.54], [3.67, 14.68, 7.3], [3.66, 18.36, 6.96], [3.67, 18.35, 9.55], [1.88, 20.17, 9.61], [5.47, 16.53, 9.6], [1.87, 16.54, 9.61], [5.47, 20.17, 9.6], [3.68, 18.35, 12.09], [0.0, 18.35, 12.16], [3.67, 14.68, 12.23], [7.34, 14.68, 12.24], [0.0, 14.68, 14.8], [5.54, 16.49, 14.8], [1.8, 20.22, 14.8], [5.54, 20.22, 14.8], [1.8, 16.49, 14.8], [0.0, 14.68, 17.36], [3.67, 14.68, 17.4], [0.0, 18.35, 17.4], [3.67, 18.35, 17.45], [3.67, 18.35, 20.0], [1.87, 20.16, 20.0], [5.47, 16.55, 20.0], [1.87, 16.55, 20.0], [5.47, 20.16, 20.0], [3.67, 18.36, 22.56], [0.01, 18.28, 22.57], [3.67, 14.66, 22.65], [7.33, 14.67, 22.64], [7.33, 14.65, 25.19], [5.54, 16.49, 25.17], [1.82, 20.23, 25.17], [5.58, 20.24, 25.19], [1.81, 16.47, 25.18], [7.3, 14.58, 27.76], [0.04, 18.33, 27.42], [4.42, 5.49, 49.04], [2.06, 3.41, 48.63], [2.05, 7.57, 48.63], [3.48, 22.01, 47.2], [3.56, 6.71, 47.63], [3.56, 4.28, 47.63], [4.83, 7.93, 46.67], [4.84, 3.05, 46.67], [2.93, 5.49, 46.05], [6.39, 5.49, 43.84], [4.86, 2.29, 43.34], [4.85, 8.73, 43.34], [3.47, 5.51, 42.34], [3.47, 9.79, 42.34], [3.47, 1.23, 42.35], [2.09, 8.71, 41.35], [2.1, 2.3, 41.36], [0.54, 5.52, 40.85], [4.21, 5.52, 38.6], [2.09, 3.2, 38.1], [2.1, 7.81, 38.09], [3.47, 0.0, 37.11], [3.47, 6.73, 37.1], [3.47, 4.28, 37.11], [4.86, 7.8, 36.11], [4.85, 3.22, 36.11], [2.72, 5.49, 35.61], [6.62, 5.51, 33.44], [5.0, 2.17, 32.72], [4.81, 8.54, 32.77], [3.56, 5.39, 32.28], [3.55, 9.78, 31.82], [3.59, 1.19, 31.68], [2.03, 8.94, 30.81], [2.23, 2.37, 30.78], [0.81, 5.51, 30.51], [0.75, 11.0, 49.04], [5.73, 8.92, 48.63], [5.73, 13.08, 48.63], [7.16, 5.49, 47.2], [7.23, 12.21, 47.63], [7.23, 9.78, 47.63], [1.16, 13.44, 46.67], [1.16, 8.56, 46.67], [6.6, 11.0, 46.05], [2.72, 11.0, 43.84], [1.19, 7.8, 43.34], [1.18, 14.23, 43.34], [7.14, 11.02, 42.34], [7.14, 15.29, 42.34], [7.14, 6.73, 42.35], [5.76, 14.22, 41.35], [5.77, 7.81, 41.36], [4.21, 11.03, 40.85], [0.54, 11.03, 38.6], [5.76, 8.71, 38.1], [5.77, 13.31, 38.09], [7.14, 5.51, 37.11], [7.14, 12.24, 37.1], [7.14, 9.79, 37.11], [1.19, 13.31, 36.11], [1.18, 8.72, 36.11], [6.4, 11.0, 35.61], [2.94, 11.01, 33.39], [1.16, 7.96, 32.79], [1.17, 14.05, 32.78], [7.14, 11.0, 32.32], [7.22, 15.27, 31.85], [7.21, 6.74, 31.85], [5.72, 14.43, 30.81], [5.71, 7.58, 30.81], [4.43, 11.0, 30.41], [4.42, 16.5, 49.04], [2.06, 14.42, 48.63], [2.05, 18.59, 48.63], [3.48, 11.0, 47.2], [3.56, 17.72, 47.63], [3.56, 15.29, 47.63], [4.83, 18.95, 46.67], [4.84, 14.06, 46.67], [2.93, 16.5, 46.05], [6.39, 16.51, 43.84], [4.86, 13.3, 43.34], [4.85, 19.74, 43.34], [3.47, 16.53, 42.34], [3.47, 20.8, 42.34], [3.47, 12.24, 42.35], [2.09, 19.73, 41.35], [2.1, 13.32, 41.36], [0.54, 16.53, 40.85], [4.21, 16.53, 38.6], [2.09, 14.22, 38.1], [2.1, 18.82, 38.09], [3.47, 11.01, 37.11], [3.47, 17.75, 37.1], [3.47, 15.29, 37.11], [4.86, 18.82, 36.11], [4.85, 14.23, 36.11], [2.72, 16.51, 35.61], [6.62, 16.49, 33.44], [4.81, 13.46, 32.77], [5.01, 19.84, 32.72], [3.56, 16.62, 32.28], [3.59, 20.82, 31.68], [3.55, 12.22, 31.81], [2.23, 19.64, 30.78], [2.03, 13.07, 30.8], [0.81, 16.5, 30.51], [0.75, 22.01, 49.04], [5.73, 19.93, 48.63], [5.73, 2.07, 48.63], [7.16, 16.51, 47.2], [7.23, 1.2, 47.63], [7.23, 20.79, 47.63], [1.16, 2.43, 46.67], [1.16, 19.57, 46.67], [6.6, 22.01, 46.05], [2.72, 22.01, 43.84], [1.19, 18.81, 43.34], [1.18, 3.22, 43.34], [7.14, 0.01, 42.34], [7.14, 4.28, 42.34], [7.14, 17.75, 42.35], [5.76, 3.21, 41.35], [5.77, 18.82, 41.36], [4.21, 0.02, 40.85], [0.54, 0.01, 38.6], [5.76, 19.72, 38.1], [5.77, 2.3, 38.09], [7.14, 16.52, 37.11], [7.14, 1.23, 37.1], [7.14, 20.8, 37.11], [1.19, 2.3, 36.11], [1.18, 19.74, 36.11], [6.4, 22.01, 35.61], [2.78, 22.02, 33.16], [1.27, 18.97, 32.83], [1.27, 3.03, 32.84], [7.28, 22.01, 31.27], [7.33, 4.28, 31.94], [7.32, 17.72, 31.93], [5.87, 3.37, 30.87], [5.87, 18.63, 30.87], [4.24, 22.02, 30.14]], "relaxed_positions_A": [[3.67, 0.0, 7.3], [3.66, 3.67, 6.96], [3.67, 3.67, 9.55], [1.88, 5.48, 9.61], [5.47, 1.85, 9.6], [1.87, 1.85, 9.61], [5.47, 5.49, 9.6], [3.68, 3.67, 12.09], [0.0, 3.67, 12.16], [3.67, 22.02, 12.23], [7.34, 22.02, 12.24], [0.0, 0.0, 14.8], [5.54, 1.8, 14.8], [1.8, 5.54, 14.8], [5.54, 5.54, 14.8], [1.8, 1.8, 14.8], [0.0, 0.0, 17.36], [3.67, 0.0, 17.4], [0.0, 3.67, 17.4], [3.67, 3.67, 17.45], [3.67, 3.67, 20.0], [1.87, 5.47, 20.0], [5.47, 1.87, 20.0], [1.87, 1.87, 20.0], [5.47, 5.47, 20.0], [3.67, 3.66, 22.55], [0.0, 3.74, 22.58], [3.69, 22.03, 22.63], [0.02, 0.0, 22.86], [0.04, -0.0, 25.32], [5.57, 1.78, 25.2], [1.8, 5.56, 25.16], [5.53, 5.55, 25.16], [1.82, 1.79, 25.18], [0.13, 22.02, 28.14], [0.03, 3.71, 27.43], [3.67, 7.34, 7.3], [3.66, 11.01, 6.96], [3.67, 11.01, 9.55], [1.88, 12.83, 9.61], [5.47, 9.19, 9.6], [1.87, 9.2, 9.61], [5.47, 12.83, 9.6], [3.68, 11.01, 12.09], [0.0, 11.01, 12.16], [3.67, 7.34, 12.23], [7.34, 7.34, 12.24], [0.0, 7.34, 14.8], [5.54, 9.14, 14.8], [1.8, 12.88, 14.8], [5.54, 12.88, 14.8], [1.8, 9.14, 14.8], [0.0, 7.34, 17.36], [3.67, 7.34, 17.4], [0.0, 11.01, 17.4], [3.67, 11.01, 17.45], [3.67, 11.01, 20.0], [1.87, 12.82, 20.0], [5.47, 9.21, 20.0], [1.87, 9.21, 20.0], [5.47, 12.82, 20.0], [3.67, 11.01, 22.54], [7.34, 11.01, 22.56], [3.66, 7.36, 22.64], [7.33, 7.36, 22.63], [7.33, 7.38, 25.19], [5.54, 9.18, 25.13], [1.78, 12.84, 25.15], [5.54, 12.84, 25.14], [1.78, 9.18, 25.15], [7.31, 7.43, 27.74], [7.34, 11.01, 27.55], [3.67, 14.68, 7.3], [3.66, 18.36, 6.96], [3.67, 18.35, 9.55], [1.88, 20.17, 9.61], [5.47, 16.53, 9.6], [1.87, 16.54, 9.61], [5.47, 20.17, 9.6], [3.68, 18.35, 12.09], [0.0, 18.35, 12.16], [3.67, 14.68, 12.23], [7.34, 14.68, 12.24], [0.0, 14.68, 14.8], [5.54, 16.49, 14.8], [1.8, 20.22, 14.8], [5.54, 20.22, 14.8], [1.8, 16.49, 14.8], [0.0, 14.68, 17.36], [3.67, 14.68, 17.4], [0.0, 18.35, 17.4], [3.67, 18.35, 17.45], [3.67, 18.35, 20.0], [1.87, 20.16, 20.0], [5.47, 16.55, 20.0], [1.87, 16.55, 20.0], [5.47, 20.16, 20.0], [3.68, 18.37, 22.55], [0.0, 18.29, 22.59], [3.67, 14.67, 22.64], [7.34, 14.66, 22.63], [7.33, 14.64, 25.19], [5.54, 16.48, 25.16], [1.83, 20.23, 25.17], [5.58, 20.24, 25.2], [1.81, 16.46, 25.16], [7.31, 14.59, 27.74], [0.05, 18.32, 27.43], [4.44, 5.49, 49.05], [2.07, 3.41, 48.63], [2.07, 7.57, 48.64], [3.5, 22.01, 47.21], [3.57, 6.71, 47.63], [3.58, 4.28, 47.63], [4.84, 7.93, 46.67], [4.85, 3.05, 46.67], [2.94, 5.49, 46.06], [6.41, 5.49, 43.84], [4.87, 2.29, 43.34], [4.86, 8.73, 43.34], [3.48, 5.51, 42.34], [3.48, 9.79, 42.34], [3.48, 1.23, 42.36], [2.1, 8.71, 41.35], [2.11, 2.3, 41.36], [0.55, 5.52, 40.85], [4.22, 5.52, 38.61], [2.11, 3.2, 38.1], [2.11, 7.81, 38.09], [3.49, 0.0, 37.12], [3.49, 6.73, 37.1], [3.49, 4.28, 37.12], [4.87, 7.8, 36.11], [4.87, 3.22, 36.12], [2.74, 5.49, 35.62], [6.59, 5.5, 33.45], [4.99, 2.17, 32.72], [4.81, 8.54, 32.77], [3.56, 5.39, 32.26], [3.54, 9.78, 31.83], [3.58, 1.19, 31.67], [2.03, 8.93, 30.8], [2.22, 2.36, 30.76], [0.81, 5.51, 30.52], [0.76, 11.0, 49.05], [5.74, 8.92, 48.63], [5.74, 13.08, 48.64], [7.17, 5.5, 47.21], [7.24, 12.21, 47.63], [7.25, 9.78, 47.63], [1.17, 13.44, 46.67], [1.18, 8.56, 46.67], [6.61, 11.0, 46.06], [2.74, 11.0, 43.84], [1.2, 7.8, 43.34], [1.19, 14.23, 43.34], [7.15, 11.02, 42.34], [7.16, 15.3, 42.34], [7.15, 6.73, 42.36], [5.77, 14.22, 41.35], [5.78, 7.81, 41.36], [4.22, 11.03, 40.85], [0.55, 11.03, 38.61], [5.78, 8.71, 38.1], [5.78, 13.31, 38.09], [7.16, 5.51, 37.12], [7.16, 12.24, 37.1], [7.16, 9.79, 37.12], [1.2, 13.31, 36.11], [1.19, 8.72, 36.12], [6.41, 11.0, 35.62], [2.9, 11.0, 33.4], [1.16, 7.95, 32.78], [1.16, 14.05, 32.78], [7.14, 11.0, 32.31], [7.21, 15.27, 31.86], [7.21, 6.73, 31.86], [5.71, 14.42, 30.81], [5.71, 7.58, 30.81], [4.43, 11.0, 30.42], [4.44, 16.5, 49.05], [2.07, 14.42, 48.63], [2.07, 18.59, 48.64], [3.5, 11.0, 47.21], [3.57, 17.72, 47.63], [3.58, 15.29, 47.63], [4.84, 18.95, 46.67], [4.85, 14.06, 46.67], [2.94, 16.5, 46.06], [6.41, 16.51, 43.84], [4.87, 13.3, 43.34], [4.86, 19.74, 43.34], [3.48, 16.53, 42.34], [3.48, 20.8, 42.34], [3.48, 12.24, 42.36], [2.1, 19.73, 41.35], [2.11, 13.32, 41.36], [0.55, 16.53, 40.85], [4.22, 16.53, 38.61], [2.11, 14.22, 38.1], [2.11, 18.82, 38.09], [3.49, 11.01, 37.12], [3.49, 17.75, 37.1], [3.49, 15.29, 37.12], [4.87, 18.82, 36.11], [4.87, 14.23, 36.12], [2.74, 16.51, 35.62], [6.59, 16.5, 33.44], [4.81, 13.46, 32.77], [4.99, 19.84, 32.72], [3.56, 16.61, 32.26], [3.58, 20.82, 31.67], [3.54, 12.22, 31.83], [2.22, 19.65, 30.76], [2.03, 13.08, 30.8], [0.81, 16.5, 30.51], [0.76, 22.01, 49.05], [5.74, 19.93, 48.63], [5.74, 2.07, 48.64], [7.17, 16.51, 47.21], [7.24, 1.2, 47.63], [7.25, 20.79, 47.63], [1.17, 2.43, 46.67], [1.18, 19.57, 46.67], [6.61, 22.01, 46.06], [2.74, 22.01, 43.84], [1.2, 18.81, 43.34], [1.19, 3.22, 43.34], [7.15, 0.01, 42.34], [7.16, 4.28, 42.34], [7.15, 17.75, 42.36], [5.77, 3.21, 41.35], [5.78, 18.82, 41.36], [4.22, 0.02, 40.85], [0.55, 0.01, 38.61], [5.78, 19.72, 38.1], [5.78, 2.3, 38.09], [7.16, 16.52, 37.12], [7.16, 1.23, 37.1], [7.16, 20.8, 37.12], [1.2, 2.3, 36.11], [1.19, 19.74, 36.12], [6.41, 22.01, 35.62], [2.76, 22.02, 33.16], [1.28, 18.97, 32.83], [1.28, 3.03, 32.83], [7.28, 22.01, 31.3], [7.32, 4.28, 31.94], [7.32, 17.73, 31.94], [5.88, 3.36, 30.87], [5.88, 18.65, 30.86], [4.26, 22.02, 30.14]], "largest_force_eV_per_A": 0.038}, "notes_on_the_results": {"warnings": ["Cs₂TeCl₆'s bare levels, and so the dipole, are those of its partly filled plane, and may be far from a real surface's. So may the line-up, where the crystals hardly bond.", "In the slab of BaB₂Se₆, the elements' potentials have shifted from the bulk's by amounts that differ by 0.38 eV, and their mean places its edges."]}, "run_times": ["structure search with the learned potential PET-MAD and D3 (252 atoms): 368 s on 16 vCPUs (AMD EPYC).", "r²SCAN+rVV10 potentials and edges of a bulk crystal in our DFT code, 2 runs (9 to 18 atoms): 7 s each on 16 vCPUs (AMD EPYC).", "HSE06 band edges of a bulk crystal in our DFT code, 2 runs (9 to 18 atoms): 10 to 23 s each on 16 vCPUs (AMD EPYC, Intel Xeon).", "r²SCAN+rVV10 relaxation of a slab in our DFT code, 3 runs (108 to 252 atoms): 152 to 621 s each on 16 vCPUs (AMD EPYC).", "r²SCAN+rVV10 single point of a slab in our DFT code (252 atoms): 419 s on 60 vCPUs (AMD EPYC).", "r²SCAN+rVV10 single point of a slab in our DFT code, 2 runs (108 to 144 atoms): 219 to 493 s each on 16 vCPUs (Intel Xeon)."]}